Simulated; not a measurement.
{"series": "The ideal strength of zinc-blende GaAs in tension along [1 1 1], by its share of P on As sites", "what_changes": "the guest's share, in an ordered cell", "about": "These values are gathered from the members' own records, and the series may have further members that aren't given here. A pair of members is compared in the methods that have both. The methods disagree on it if two put it in opposite orders, each by more than any stated margin, and it's otherwise too close to tell if one is within that margin. Signs are counted likewise. A percentage is null where the mean size is within the margin. Agreement between methods doesn't show that they're right.", "quantities": [{"quantity": "the peak stress, in GPa", "methods_and_checks": ["The ideal strength is the first peak of the true stress against the engineering strain, along a path that keeps the cell's periodicity and the symmetry that the load leaves. It is an upper bound for a crystal with no defects, and real ones usually fail far below it. But where a guest's first peak comes at under 65% of the strain of the pure host's, its path is followed on, and a clearly higher peak is given in its place, unless the cell keeps a strain of over 5% along the load, or a change in energy of over 0.2 eV, once it's unloaded from there. Each functional followed its own path in VASP 6.6.1 (a patched build), but any value of HSE06's is an estimate from a single point. Earlier instabilities were tested only in the pure host. Values of this sort haven't been checked against measurements."], "members": [{"member": "1 of 8 As sites", "note": "HSE06's estimate is rough, since on its coarser k-mesh the same estimate of r²SCAN's own stress is 8% off.", "r2SCAN": 13.4, "PBEsol": 13.1, "RPBE": 9.82, "HSE06": 13.3}, {"member": "1 of 4 As sites", "note": "HSE06's estimate is rough, since on its coarser k-mesh the same estimate of r²SCAN's own stress is 9% off.", "r2SCAN": 13.9, "PBEsol": 13.5, "RPBE": 10.2, "HSE06": 13.8}], "agreement": {"margin": 0.2, "all methods": {"on_each_member's_sign": {"agree": 2, "disagree": 0}, "on_each_pair's_order": {"agree": 1, "disagree": 0}}, "PBEsol against r2SCAN": {"on_each_member's_sign": {"agree": 2, "disagree": 0}, "on_each_pair's_order": {"agree": 1, "disagree": 0}, "mean_difference": -0.35, "mean_absolute_difference_as_percent_of_the_mean_size": 2.6, "mean_absolute_difference_in_changes_between_members_as_percent_of_their_mean_size": 20.0}, "RPBE against r2SCAN": {"on_each_member's_sign": {"agree": 2, "disagree": 0}, "on_each_pair's_order": {"agree": 1, "disagree": 0}, "mean_difference": -3.64, "mean_absolute_difference_as_percent_of_the_mean_size": 26.7, "mean_absolute_difference_in_changes_between_members_as_percent_of_their_mean_size": 24.0}, "HSE06 against r2SCAN": {"on_each_member's_sign": {"agree": 2, "disagree": 0}, "on_each_pair's_order": {"agree": 1, "disagree": 0}, "mean_difference": -0.1, "mean_absolute_difference_as_percent_of_the_mean_size": 0.7, "mean_absolute_difference_in_changes_between_members_as_percent_of_their_mean_size": 0.0}}}, {"quantity": "the peak stress's change from the pure host's, in per cent", "methods_and_checks": ["The ideal strength is the first peak of the true stress against the engineering strain, along a path that keeps the cell's periodicity and the symmetry that the load leaves. It is an upper bound for a crystal with no defects, and real ones usually fail far below it. But where a guest's first peak comes at under 65% of the strain of the pure host's, its path is followed on, and a clearly higher peak is given in its place, unless the cell keeps a strain of over 5% along the load, or a change in energy of over 0.2 eV, once it's unloaded from there. Each functional followed its own path in VASP 6.6.1 (a patched build), but any value of HSE06's is an estimate from a single point. Earlier instabilities were tested only in the pure host. Values of this sort haven't been checked against measurements."], "members": [{"member": "1 of 8 As sites", "note": "HSE06's estimate is rough, since on its coarser k-mesh the same estimate of r²SCAN's own stress is 8% off.", "r2SCAN": 1.9, "PBEsol": 2.1, "RPBE": 2.6}, {"member": "1 of 4 As sites", "note": "HSE06's estimate is rough, since on its coarser k-mesh the same estimate of r²SCAN's own stress is 9% off.", "r2SCAN": 5.6, "PBEsol": 5.1, "RPBE": 6.2}], "agreement": {"margin": 2.0, "all methods": {"on_each_member's_sign": {"agree": 1, "disagree": 0, "too_close_to_tell": 1}, "on_each_pair's_order": {"agree": 1, "disagree": 0}}, "PBEsol against r2SCAN": {"on_each_member's_sign": {"agree": 1, "disagree": 0, "too_close_to_tell": 1}, "on_each_pair's_order": {"agree": 1, "disagree": 0}, "mean_difference": -0.15, "mean_absolute_difference_as_percent_of_the_mean_size": 9.3, "mean_absolute_difference_in_changes_between_members_as_percent_of_their_mean_size": 18.9}, "RPBE against r2SCAN": {"on_each_member's_sign": {"agree": 1, "disagree": 0, "too_close_to_tell": 1}, "on_each_pair's_order": {"agree": 1, "disagree": 0}, "mean_difference": 0.65, "mean_absolute_difference_as_percent_of_the_mean_size": 17.3, "mean_absolute_difference_in_changes_between_members_as_percent_of_their_mean_size": 2.7}}}]}